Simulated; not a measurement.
{"property": "nucleation of a metal on a surface: a small cluster, flat against heaped", "metal": "Sn", "atoms": 4, "substrate": "Cu(111)", "series": ["Sn clusters on Cu(111), by the number of atoms", "Clusters of 4 atoms on Cu(111), by the metal", "Clusters of 4 Sn atoms, by the substrate"], "slab": "The slab was cut from the bulk crystal, and its lowest 32 atoms are held. Its cell has 64 atoms.", "method": "Plane-wave PAW DFT, with a dipole correction, a 3×3 k-mesh and 0.15 eV of Gaussian smearing, from which the energies are extrapolated to none. r²SCAN+rVV10 (cutoff 450 eV) chose the structures. RPBE (420 eV) and PBEsol (420 eV) relaxed those again wherever they give a value, with no wider search. Each of these has its own lattice constant. In the DFT code each final energy had a search for lower electronic states with collinear spins, which doesn't try every magnetic order. There is no spin–orbit, zero-point or thermal term, and no vibrations were calculated. The free atom is in each method's lowest state, which needn't be the real atom's.", "search": "The learned potentials PET-MAD-S v1.6.0 and PET-OMat-S v1.0.0 (with D3) relaxed 200 random, grown and altered starts, and any that split or came within 4.3 Å of its periodic image was dropped. r²SCAN+rVV10 at 450 eV on a 2×2 k-mesh shifted off Γ began to relax 18 of their low structures, and went on with 7, of which 4 had the full settings. A potential also chose some of the relaxations' steps, but every structure here ends on DFT's own forces (at most 0.06 eV/Å, or 0.08 in the other relaxed methods).", "definitions": "A cluster is heaped if an atom sits on top of others, or stands over 1.2 Å above one and clearly further from the slab, so an upright one counts. Any other is called flat, and can be tilted, puckered or even three-dimensional. Either may be a saddle. One under which a bond of the slab has parted counts apart, as reacted. Reactions, alloying and defects weren't searched for. But for their difference, the energies are of the lower of flat and heaped, and a positive binding is a gain.", "known_errors": "This method missed our own marks against measurements. In r²SCAN+rVV10, dimers' binding on metals had a median error of 47% (0.09 eV; always guessing the measured median gives 34%), too strong in 6 of 14, with the right sign in 10 of 11 changes over 0.1 eV. Lone atoms' binding, nearly all on metals, had a median error of 26% (0.53 eV; always guessing the measured median gives 15%), too strong in 21 of 26, with the right sign in 48 of 62 changes over 0.1 eV. Whether the flat cluster of six is the lower gave the observed wetting in 50 of 59 pairs, and wrongly said 'wets' in 9 and 'does not wet' in 0, while guessing that metals alone are wetted gets 50. No nitride, silica or passivated face was among these. A search of twice the effort from another seed, on 25 random pairs of this sort, ended over 0.1 eV lower for 8 of 129 structures and as much higher for 1 (by at most 1.2 eV, or 11% of that one's binding against free atoms). It found 6 forms that the first hadn't, and missed 3. With a denser mesh (and a metal one layer thicker) or a wider sheet, the binding per atom of 12 clusters of four against free atoms moved by at most 0.09 eV (2%). Heaped less flat moved by at most 0.11 eV (10% of its mean size), but for one case whose new search missed the lowest heap, by 2.0 eV.", "doubts": ["Some of these results are doubtful; see the notes after them."], "energies_eV": {"heaped less flat, for the whole cluster (positive if flat is lower)": {"r²SCAN+rVV10": 1.1, "RPBE": 0.79, "PBEsol": 1.07}, "binding per atom, against lone adatoms": {"r²SCAN+rVV10": 0.36, "RPBE": 0.32, "PBEsol": 0.38}, "binding of the last atom, against a lone adatom": {"r²SCAN+rVV10": 0.58, "RPBE": 0.51, "PBEsol": 0.61}, "binding per atom, against free atoms": {"r²SCAN+rVV10": 3.97, "RPBE": 3.15, "PBEsol": 4.08}, "binding against two clusters, of 2 and 2 atoms": {"r²SCAN+rVV10": 0.72, "RPBE": 0.61, "PBEsol": 0.76}}, "agreement_on_the_sign": {"heaped less flat, for the whole cluster (positive if flat is lower)": "all 3 methods agree", "binding per atom, against lone adatoms": "all 3 methods agree"}, "structures_in_r²SCAN+rVV10": {"surface_cell_ang": [[10.07, 0.0], [5.04, 8.72]], "flat": {"shape": "planar", "raised_atoms": 0, "distances_between_neighbours_ang": [3.03, 3.03, 3.05, 3.05, 3.22], "each_atom's_nearest_in_the_slab_ang": ["Cu 2.60, Cu 2.73, Cu 2.83", "Cu 2.59, Cu 2.74, Cu 2.83", "Cu 2.57, Cu 2.77, Cu 2.79", "Cu 2.63, Cu 2.64, Cu 2.93"], "heights_over_the_clean_slab's_highest_atom_but_H_ang": [2.29, 2.28, 2.27, 2.28], "largest_move_of_a_slab_atom_but_H_ang": 0.06, "bader_charge_e": 0.73, "atoms'_Hirshfeld_moments_muB": [0.0, 0.0, 0.0, 0.0], "moment_of_the_cell_muB": 0.0, "work_function_eV": 4.51, "binding_within_the_cluster_lifted_off_and_frozen_eV": 8.6, "binding_of_that_frozen_cluster_to_the_slab_eV": 7.26, "distance_to_its_periodic_image_ang": 6.1, "atoms_from_its_middle_ang": ["Sn 0.79 1.40 0.01", "Sn -0.80 -1.39 0.00", "Sn -2.24 1.27 -0.01", "Sn 2.25 -1.28 0.00"], "nearest_slab_atoms_ang": ["Cu -3.23 1.87 -2.30", "Cu -0.67 -2.57 -2.30", "Cu 1.89 1.87 -2.30", "Cu 3.13 -0.31 -2.28", "Cu 1.83 -2.55 -2.28", "Cu -0.68 1.87 -2.24", "Cu -1.95 -0.34 -2.25", "Cu 0.59 -0.33 -2.22", "Cu 4.35 -2.50 -2.23"]}, "heaped": {"shape": "three-dimensional", "raised_atoms": 1, "distances_between_neighbours_ang": [2.92, 2.92, 2.92, 3.22, 3.22, 3.22], "each_atom's_nearest_in_the_slab_ang": ["Cu 2.50, Cu 2.72, Cu 2.73", "Cu 2.50, Cu 2.71, Cu 2.73", "Cu 4.61", "Cu 2.50, Cu 2.71, Cu 2.73"], "heights_over_the_clean_slab's_highest_atom_but_H_ang": [2.2, 2.2, 4.45, 2.2], "largest_move_of_a_slab_atom_but_H_ang": 0.08, "bader_charge_e": 0.52, "atoms'_Hirshfeld_moments_muB": [0.0, 0.0, 0.0, 0.0], "moment_of_the_cell_muB": 0.0, "work_function_eV": 4.3, "binding_within_the_cluster_lifted_off_and_frozen_eV": 7.96, "binding_of_that_frozen_cluster_to_the_slab_eV": 6.8, "distance_to_its_periodic_image_ang": 6.8, "atoms_from_its_middle_ang": ["Sn -1.62 0.91 -0.56", "Sn 0.02 -1.86 -0.56", "Sn 0.00 0.00 1.69", "Sn 1.60 0.95 -0.56"], "nearest_slab_atoms_ang": ["Cu -2.57 1.48 -2.81", "Cu 0.01 -2.97 -2.81", "Cu 2.57 1.48 -2.81", "Cu 0.00 1.48 -2.69", "Cu 1.29 -0.74 -2.69", "Cu -1.27 -0.74 -2.69"]}}, "lone_adatom": {"binding_against_the_free_atom_eV": {"r²SCAN+rVV10": 3.61, "RPBE": 2.83, "PBEsol": 3.71}, "in_r²SCAN+rVV10": {"each_atom's_nearest_in_the_slab_ang": ["Cu 2.58, Cu 2.58, Cu 2.58"], "heights_over_the_clean_slab's_highest_atom_but_H_ang": [2.09], "largest_move_of_a_slab_atom_but_H_ang": 0.06, "bader_charge_e": 0.37, "atoms'_Hirshfeld_moments_muB": [0.0], "moment_of_the_cell_muB": 0.0, "work_function_eV": 4.68}}, "free_atom's_unpaired_electrons": {"r²SCAN+rVV10": 2.0, "RPBE": 2.0, "PBEsol": 2.0}, "clean_slab_in_r²SCAN+rVV10": {"work_function_eV": 4.93}, "other_runs": "Those of the lone adatom, the clean slab and the other references are in this pair's record of two atoms, and each smaller cluster's in its own.", "notes_on_the_results": {"doubts": ["With 4 Sn a learned potential gave a lower structure that came too near its periodic image, such as an endless chain, so a larger cell may hold a lower and longer shape.", "The program questioned the state or energy of the free atom in PBEsol (fractionally_occupied_shell)."]}, "run_times": ["search for a cluster's structures on the learned potential PET-MAD-S v1.6.0 (68 atoms): 401 s on 8 vCPUs (AMD EPYC).", "search for a cluster's structures on the learned potential PET-OMat-S v1.0.0 (68 atoms): 272 s on 8 vCPUs (AMD EPYC).", "r²SCAN+rVV10 points of a first look at a cluster (first steps chosen on PET-MAD-S v1.6.0, corrected to them), in the DFT code, 9 runs (68 atoms): 63 to 250 s each on 8 vCPUs (AMD EPYC, AMD EPYC 9755, Intel Xeon).", "r²SCAN+rVV10 points of a first look at a cluster (first steps chosen on PET-OMat-S v1.0.0, corrected to them), in the DFT code, 9 runs (68 atoms): 95 to 165 s each on 8 vCPUs (AMD EPYC, Intel Xeon).", "r²SCAN+rVV10 points that relax a cluster (first steps chosen on PET-OMat-S v1.0.0, corrected to them), in the DFT code, 2 runs (68 atoms): 39 to 117 s each on 8 vCPUs (AMD EPYC, AMD EPYC 9755).", "r²SCAN+rVV10 points that relax a cluster, with the search for lower states (first steps chosen on PET-OMat-S v1.0.0, corrected to them), in the DFT code, 2 runs (68 atoms): 579 to 1,486 s each on 16 vCPUs (Intel Xeon).", "r²SCAN+rVV10 points that relax a cluster, with the search for lower states (first steps chosen on PET-MAD-S v1.6.0, corrected to them), in the DFT code, 2 runs (68 atoms): 374 to 644 s each on 16 vCPUs (AMD EPYC, Intel Xeon 6975P-C).", "RPBE points that relax a cluster, with the search for lower states (first steps chosen on PET-OMat-S v1.0.0, corrected to them), in the DFT code, 2 runs (68 atoms): 397 to 705 s each on 16 vCPUs (Intel Xeon, Intel Xeon 6975P-C).", "PBEsol points that relax a cluster, with the search for lower states (first steps chosen on PET-OMat-S v1.0.0, corrected to them), in the DFT code, 2 runs (68 atoms): 206 to 223 s each on 16 vCPUs (AMD EPYC, Intel Xeon).", "r²SCAN+rVV10 single points of a cluster lifted off its slab, with the search for lower states, in the DFT code, 2 runs (4 atoms): 55 to 81 s each on 8 vCPUs (AMD EPYC 9755)."]}